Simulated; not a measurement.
{"series": "Competing phases: a (hkl) superlattice of perovskite SrTiO₃ and SrHfO₃, with 3 and 1 planes of cations in turn, stress-free", "what_changes": "the layers' plane", "about": "These values are gathered from the members' own records, and the series may have further members that aren't given here. A pair of members is compared in the methods that have both. The methods disagree on it if two put it in opposite orders, each by more than any stated margin, and it's otherwise too close to tell if one is within that margin. Signs are counted likewise. A percentage is null where the mean size is within the margin. Agreement between methods doesn't show that they're right.", "quantities": [{"quantity": "its energy over the compounds into which it could split, in meV per formula unit", "methods_and_checks": ["DFT in VASP at 0 K, in small ordered cells, from structures that the learned potential PET-MAD proposed. Each functional has its own relaxations, but for HSE06, which is on the r²SCAN+rVV10 structures. For such cells it has no check against measurements."], "members": [{"member": "(001)", "r²SCAN+rVV10": 40.7, "PBEsol": 40.8, "LDA": 46.0, "HSE06": 46.5}, {"member": "(110)", "r²SCAN+rVV10": 66.9, "PBEsol": 64.5, "LDA": 74.2, "HSE06": 64.3}, {"member": "(111)", "r²SCAN+rVV10": 54.9, "PBEsol": 56.2, "LDA": 59.6, "HSE06": 57.8}], "agreement": {"margin": 1.5, "all methods": {"on_each_member's_sign": {"agree": 3, "disagree": 0}, "on_each_pair's_order": {"agree": 3, "disagree": 0}}, "PBEsol against r²SCAN+rVV10": {"on_each_member's_sign": {"agree": 3, "disagree": 0}, "on_each_pair's_order": {"agree": 3, "disagree": 0}, "mean_difference": -0.333, "mean_absolute_difference_as_percent_of_the_mean_size": 2.3, "mean_absolute_difference_in_changes_between_members_as_percent_of_their_mean_size": 14.1}, "LDA against r²SCAN+rVV10": {"on_each_member's_sign": {"agree": 3, "disagree": 0}, "on_each_pair's_order": {"agree": 3, "disagree": 0}, "mean_difference": 5.77, "mean_absolute_difference_as_percent_of_the_mean_size": 10.6, "mean_absolute_difference_in_changes_between_members_as_percent_of_their_mean_size": 9.9}, "HSE06 against r²SCAN+rVV10": {"on_each_member's_sign": {"agree": 3, "disagree": 0}, "on_each_pair's_order": {"agree": 3, "disagree": 0}, "mean_difference": 2.03, "mean_absolute_difference_as_percent_of_the_mean_size": 7.0, "mean_absolute_difference_in_changes_between_members_as_percent_of_their_mean_size": 32.1}}}]}